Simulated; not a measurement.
{"material": "P-6m2 WC(10-10) on I-4 Cu₂ZnGeTe₄(001)", "family": "metals on semiconductors and insulators", "design": {"substrate": "Cu2ZnGeTe4", "film": "WC", "fit": 1}, "method": "One abrupt interface between two stoichiometric slabs in vacuum, at 0 K, with the film strained to the substrate. Indices are on the axes of each space group's standard setting. Each crystal was relaxed beforehand in r²SCAN+rVV10 in VASP. The learned potential PET-MAD ranked its faces and endings, and with D3 chose the arrangement, and but for magnetic metals and some other magnets set the film's thinning and inner displacements and each slab's far face, which DFT holds as they are. r²SCAN+rVV10 in our DFT code (PAW, 480 eV, dipole correction) relaxed up to 6 Å on each side of the interface, and the same atoms of each slab alone, for up to three pairs of endings. The values are those of the pair with the highest work of separation less the cost of its two cuts, which is the potential's less what the bare slabs gain in DFT. Band edges are those of the unstrained bulk crystals in HSE06, plus any spin–orbit shift from r²SCAN in VASP, lined up by the atoms' potentials in each slab's middle, and followed to the interface along any field there.", "check_against_measurements": {"summary": "The barriers were compared with published measurements on 249 pairs, whatever face was measured and with a pair's two barriers related by its measured gap, and were 0.45 eV off for electrons and 0.53 for holes (root mean square), with the largest misses on wide gaps. Their differences between two substrates under one metal beat predicting none, though for electrons only narrowly without the gaps of over 5 eV, but those between two metals on one substrate didn't: they were 0.44 eV off against 0.38, though 70% of those measured at 0.2 eV or more had the right sign. The works were compared with those of 62 pairs, mostly from liquid drops on ceramics or glass and then raised by 28% (the median by which the solid metals' calculated surface energies exceed their liquids' measured surface tensions), and were 0.76 J/m² too high on average, most of all on nitrides, SiC and diamond, and their differences were worse than predicting none (1.04 against 0.54 J/m²). The dipole is unchecked. Where two metals' barriers were calculated to differ by 0.65 eV or more, the measured difference was typically a third of that, so a ranking of metals is the calculation's, and may not hold in real contacts. The 25 electron barriers that were calculated at 0.6 eV or less, with 1.5 eV or more for holes, were 0.5 eV too low on average. About a fifth of the library was added after this comparison: most of its magnets, ordered alloys and semimetals, every crystal of over 24 atoms, and those with Pr, Nd or a noble gas. Eleven electron barriers with those metals, seven of them Cr's, were then 0.77 eV off, or 0.43 without Cr on BN, which was 2.2 eV too low. Three more were stopped unfinished.", "properties": {"electron barrier": {"bar": "missed, with an error in a change of substrate of 0.63 eV, against a bar of 0.40 and 1.31 for predicting no change", "least_change_taken_as_resolved": "0.65 eV"}, "hole barrier": {"bar": "missed, with an error in a change of substrate of 0.80 eV, against a bar of 0.40 and 1.71 for predicting no change", "least_change_taken_as_resolved": "0.8 eV"}}, "failed": {"a barrier's change between two metals on one substrate": "an error of 0.44 eV, against a bar of 0.40 and 0.38 for predicting no change", "work of separation": "an error in a change of 1.04 J/m², against a bar of 0.45 and 0.54 for predicting no change"}}, "warnings": ["Spin–orbit coupling may close or invert Cu₂ZnGeTe₄'s gap, which these edges don't allow for, so they may be out by a few tenths of an eV.", "Nothing tests how far the two crystals would react in time, or whether this interface could be grown. Other faces, endings or oxygen contents can give very different values."], "caution": "Some of these results are doubtful; see the notes after them.", "substrate": {"formula": "Cu2ZnGeTe4", "space_group": "I-4", "lattice_lengths_A": [5.994, 5.994, 11.93], "face": "(001)", "cells_in_the_ending": 2, "outer_planes_before_relaxing": "CuGe, Te₄ at 1.5 Å, Cu₂Zn₂ at 3.0 Å", "on_the_relaxed_bare_face": "each element's outermost atom lies at a depth of 0.0 Å for Ge, 0.2 Å for Te, 0.4 Å for Cu and 1.7 Å for Zn", "hse06_gap_eV": 0.39, "r2scan_rvv10_gap_without_spin_orbit_coupling_eV": 0.04, "spin_orbit_coupling_included": true, "bare_ionisation_energy_eV": 5.48, "bare_electron_affinity_eV": 5.09}, "film": {"formula": "WC", "space_group": "P-6m2", "lattice_lengths_A": [2.905, 2.905, 2.833], "face": "(10-10)", "cells_in_the_ending": 1, "outer_planes_before_relaxing": "C, W at 0.8 Å, C at 2.5 Å", "on_the_relaxed_bare_face": "each element's outermost atom lies at a depth of 0.0 Å for C and 0.6 Å for W", "note": "The lattice lengths are the unstrained crystal's, and the bare levels the strained film's.", "bare_work_function_eV": 5.58}, "fit": "9 cells of WC(10-10) on 2 of Cu₂ZnGeTe₄(001), with [1-210] along [110], in 71.9 Å² and 154 atoms; the film is strained by −0.3% and −2.7% in the plane and +0.9% along its normal", "values": {"electron_barrier_eV": 0.2, "hole_barrier_eV": 0.19, "work_of_separation_J_per_m2": 1.25, "shortest_distance_across_A": 2.03, "interface_dipole_eV": 0.29}, "standard_errors": {"electron_barrier_eV": 0.2, "hole_barrier_eV": 0.2, "interface_dipole_eV": 0.2}, "definitions": {"electron_barrier_eV": "The substrate's conduction edge less the Fermi level.", "hole_barrier_eV": "The Fermi level less the substrate's valence edge.", "work_of_separation_J_per_m2": "The energy to part the interface into two relaxed slabs, with the film still strained.", "shortest_distance_across_A": "The shortest distance between an atom of the substrate and one of the film.", "interface_dipole_eV": "How far joining raises the film's levels against the substrate's, from where a common vacuum level puts them.", "standard_errors": "Rough allowances for tied endings, a field in a slab, charge in r²SCAN's bands or a semimetal's gap on the k-mesh. They aren't statistical, and leave out the method's own error."}, "search": ["the learned potential PET-MAD, with D3's dispersion, relaxed 32 placings, and has a work of separation of 0.96 J/m² for this one", "Cu₂ZnGeTe₄(001) is made neutral by a partly filled outer plane, and ends, before relaxing and in 2 cells of its face, in CuGe, Te₄ at 1.5 Å, Cu₂Zn₂ at 3.0 Å", "WC ends, before relaxing and in one cell of its face, in C, W at 0.8 Å, C at 2.5 Å"], "other_endings": [], "bonding": "shortest distance across 2.03 Å (C–Ge, the film's atom first); contacts within 1.17 times their covalent radii and 0.7 Å of both atoms' shortest: C–Ge 2.8 per nm² at 2.03–2.07 Å, C–Cu 2.8 per nm² at 2.03–2.26 Å, C–Te 2.8 per nm² at 2.26–2.27 Å, W–Cu 1.4 per nm² at 2.72 Å", "structure": {"cell_A": [[5.994, 5.994, 0.0], [-5.994, 5.994, 0.0], [0.0, 0.0, 48.0]], "symbols": "Cu Ge Te Te Te Te Cu Zn Cu Zn Te Te Te Te Cu Ge Cu Ge Te Te Te Te Cu Zn Cu Zn Te Te Te Te Cu Ge Cu Ge Te Te Te Te Cu Zn Cu Zn Te Te Te Te Cu Ge Cu Ge Te Te Te Te Cu Zn Cu Zn Te Te Te Te Cu Ge W C W C W C W C W C W C W C W C W C W C W C W C W C W C W C W C W C W C W C W C W C W C W C W C W C W C W C W C W C W C W C W C W C W C W C W C W C W C W C W C W C W C W C W C W C", "substrate_atoms": 64, "positions_from_the_learned_potential_A": [[3.64, 6.53, 7.78], [1.37, 9.97, 6.66], [1.09, 2.09, 6.98], [-1.35, 10.32, 6.97], [1.43, 7.29, 6.77], [-1.07, 3.93, 6.99], [2.97, 3.02, 8.48], [0.06, 0.18, 8.47], [2.91, 8.94, 8.4], [-0.08, 5.89, 8.49], [-1.58, 1.62, 10.07], [1.46, 10.46, 9.94], [-1.52, 7.54, 9.94], [1.53, 4.44, 10.03], [0.0, 3.0, 11.51], [-3.0, 5.99, 11.51], [0.0, 8.99, 11.51], [3.0, 5.99, 11.51], [-1.43, 10.49, 13.02], [1.43, 1.49, 13.02], [-1.43, 4.5, 13.02], [1.43, 7.49, 13.02], [-0.0, 0.0, 14.49], [-3.0, 8.99, 14.49], [0.0, 5.99, 14.49], [-3.0, 3.0, 14.49], [1.49, 4.56, 15.97], [-1.49, 7.43, 15.97], [-4.5, 4.56, 15.97], [4.5, 7.43, 15.97], [3.0, 5.99, 17.47], [-0.0, 8.99, 17.47], [-3.0, 5.99, 17.47], [-0.0, 3.0, 17.47], [-4.43, 7.5, 18.98], [4.43, 4.49, 18.98], [1.56, 7.5, 18.98], [-1.56, 4.49, 18.98], [-3.0, 8.99, 20.46], [-0.0, 0.0, 20.46], [3.0, 8.99, 20.46], [0.0, 5.99, 20.46], [-1.5, 1.56, 21.93], [1.5, 10.42, 21.93], [-1.5, 7.56, 21.93], [1.5, 4.43, 21.93], [0.0, 3.0, 23.44], [-3.0, 5.99, 23.44], [0.0, 8.99, 23.44], [3.0, 5.99, 23.44], [-1.37, 10.48, 24.92], [1.48, 1.49, 24.98], [-1.44, 4.53, 24.95], [1.41, 7.53, 24.94], [-5.92, 5.94, 26.44], [-2.9, 9.0, 26.42], [-0.07, 6.08, 26.43], [-3.04, 3.08, 26.42], [1.56, 4.63, 27.67], [-1.42, 7.52, 28.09], [1.31, 10.34, 28.08], [4.36, 7.32, 27.66], [-3.68, 6.58, 28.9], [0.05, 2.89, 28.9], [-2.87, 7.8, 41.34], [-0.87, 7.8, 40.58], [-1.87, 8.8, 38.88], [-1.87, 6.8, 38.01], [-2.87, 7.8, 36.33], [-0.87, 7.8, 35.48], [-1.86, 8.8, 33.78], [-1.87, 6.81, 32.91], [-2.88, 7.81, 31.2], [-0.89, 7.8, 30.37], [-0.87, 9.8, 41.34], [1.13, 9.8, 40.58], [0.13, 10.8, 38.88], [0.13, 8.8, 38.01], [-0.87, 9.8, 36.33], [1.13, 9.8, 35.48], [0.13, 10.79, 33.78], [0.13, 8.8, 32.9], [-0.89, 9.82, 31.21], [1.14, 9.82, 30.38], [-4.87, 5.8, 41.34], [-2.87, 5.8, 40.58], [-3.87, 6.8, 38.88], [-3.87, 4.8, 38.01], [-4.87, 5.8, 36.33], [-2.87, 5.8, 35.48], [-3.86, 6.8, 33.78], [-3.87, 4.8, 32.92], [-4.88, 5.82, 31.21], [-2.86, 5.79, 30.55], [-0.87, 5.8, 41.34], [1.13, 5.8, 40.58], [0.13, 6.8, 38.88], [0.13, 4.8, 38.01], [-0.87, 5.8, 36.33], [1.13, 5.8, 35.48], [0.13, 6.81, 33.78], [0.12, 4.81, 32.95], [-0.85, 5.79, 31.22], [1.12, 5.81, 30.6], [1.13, 7.8, 41.34], [3.12, 7.8, 40.58], [2.13, 8.8, 38.88], [2.13, 6.8, 38.01], [1.13, 7.8, 36.33], [3.13, 7.8, 35.48], [2.12, 8.8, 33.78], [2.12, 6.81, 32.95], [1.15, 7.79, 31.19], [3.12, 7.8, 30.6], [-2.87, 3.8, 41.34], [-0.87, 3.8, 40.58], [-1.87, 4.8, 38.88], [-1.87, 2.8, 38.01], [-2.87, 3.8, 36.33], [-0.87, 3.8, 35.48], [-1.87, 4.81, 33.79], [-1.87, 2.81, 32.95], [-2.85, 3.79, 31.22], [-0.84, 3.78, 30.45], [1.13, 3.8, 41.34], [3.12, 3.8, 40.58], [2.13, 4.8, 38.88], [2.13, 2.8, 38.01], [1.13, 3.8, 36.33], [3.13, 3.8, 35.48], [2.13, 4.8, 33.8], [2.13, 2.79, 32.94], [1.15, 3.83, 31.28], [3.13, 3.81, 30.62], [3.12, 5.8, 41.34], [5.12, 5.8, 40.58], [4.12, 6.8, 38.88], [4.12, 4.8, 38.01], [3.12, 5.8, 36.33], [5.13, 5.8, 35.48], [4.13, 6.8, 33.8], [4.13, 4.79, 32.96], [3.13, 5.8, 31.26], [5.11, 5.79, 30.63], [-0.87, 1.81, 41.34], [1.13, 1.8, 40.58], [0.13, 2.8, 38.88], [0.13, 0.81, 38.01], [-0.87, 1.81, 36.33], [1.13, 1.81, 35.48], [0.13, 2.8, 33.8], [0.14, 0.8, 32.94], [-0.89, 1.78, 31.28], [1.09, 1.84, 30.33]], "relaxed_positions_A": [[3.64, 6.53, 7.78], [1.37, 9.97, 6.66], [1.09, 2.09, 6.98], [-1.35, 10.32, 6.97], [1.43, 7.29, 6.77], [-1.07, 3.93, 6.99], [2.97, 3.02, 8.48], [0.06, 0.18, 8.47], [2.91, 8.94, 8.4], [-0.08, 5.89, 8.49], [-1.58, 1.62, 10.07], [1.46, 10.46, 9.94], [-1.52, 7.54, 9.94], [1.53, 4.44, 10.03], [0.0, 3.0, 11.51], [-3.0, 5.99, 11.51], [0.0, 8.99, 11.51], [3.0, 5.99, 11.51], [-1.43, 10.49, 13.02], [1.43, 1.49, 13.02], [-1.43, 4.5, 13.02], [1.43, 7.49, 13.02], [0.0, 0.0, 14.49], [-3.0, 8.99, 14.49], [0.0, 5.99, 14.49], [-3.0, 3.0, 14.49], [1.49, 4.56, 15.97], [-1.49, 7.43, 15.97], [-4.5, 4.56, 15.97], [4.5, 7.43, 15.97], [3.0, 5.99, 17.47], [0.0, 8.99, 17.47], [-3.0, 5.99, 17.47], [0.0, 3.0, 17.47], [-4.43, 7.5, 18.98], [4.43, 4.49, 18.98], [1.56, 7.5, 18.98], [-1.56, 4.49, 18.98], [-3.0, 8.99, 20.46], [0.0, 0.0, 20.46], [3.0, 8.99, 20.46], [0.0, 5.99, 20.46], [-1.5, 1.56, 21.93], [1.5, 10.42, 21.93], [-1.5, 7.56, 21.93], [1.5, 4.43, 21.93], [0.0, 3.0, 23.44], [-3.0, 5.99, 23.44], [0.0, 8.99, 23.44], [3.0, 5.99, 23.44], [-1.36, 10.47, 24.92], [1.49, 1.49, 24.99], [-1.45, 4.53, 24.98], [1.4, 7.55, 24.95], [-5.96, 5.98, 26.43], [-2.9, 9.01, 26.44], [-0.05, 6.06, 26.45], [-3.04, 3.07, 26.46], [1.6, 4.68, 27.71], [-1.42, 7.5, 28.14], [1.27, 10.34, 28.15], [4.33, 7.28, 27.71], [-3.71, 6.59, 28.87], [0.07, 2.88, 28.87], [-2.88, 7.8, 41.29], [-0.88, 7.8, 40.53], [-1.88, 8.8, 38.83], [-1.88, 6.8, 37.96], [-2.88, 7.8, 36.28], [-0.88, 7.8, 35.43], [-1.87, 8.8, 33.74], [-1.87, 6.81, 32.88], [-2.89, 7.81, 31.19], [-0.9, 7.8, 30.33], [-0.88, 9.8, 41.29], [1.12, 9.8, 40.53], [0.12, 10.8, 38.83], [0.12, 8.8, 37.96], [-0.88, 9.8, 36.28], [1.12, 9.8, 35.43], [0.12, 10.79, 33.74], [0.12, 8.8, 32.85], [-0.9, 9.81, 31.18], [1.13, 9.81, 30.34], [-4.88, 5.8, 41.29], [-2.88, 5.8, 40.53], [-3.88, 6.8, 38.83], [-3.88, 4.8, 37.96], [-4.88, 5.8, 36.28], [-2.87, 5.8, 35.43], [-3.87, 6.8, 33.74], [-3.88, 4.8, 32.88], [-4.88, 5.81, 31.19], [-2.88, 5.8, 30.54], [-0.88, 5.8, 41.29], [1.12, 5.8, 40.53], [0.12, 6.8, 38.83], [0.12, 4.8, 37.96], [-0.88, 5.8, 36.28], [1.12, 5.8, 35.43], [0.12, 6.81, 33.74], [0.12, 4.81, 32.91], [-0.87, 5.79, 31.19], [1.11, 5.82, 30.58], [1.12, 7.8, 41.29], [3.11, 7.8, 40.53], [2.12, 8.8, 38.83], [2.12, 6.8, 37.96], [1.12, 7.8, 36.28], [3.12, 7.8, 35.43], [2.11, 8.8, 33.74], [2.11, 6.81, 32.91], [1.13, 7.79, 31.16], [3.1, 7.81, 30.58], [-2.88, 3.8, 41.29], [-0.88, 3.8, 40.53], [-1.88, 4.8, 38.83], [-1.88, 2.81, 37.96], [-2.88, 3.81, 36.28], [-0.88, 3.81, 35.43], [-1.88, 4.81, 33.74], [-1.88, 2.81, 32.91], [-2.86, 3.8, 31.19], [-0.84, 3.77, 30.45], [1.12, 3.8, 41.29], [3.11, 3.8, 40.53], [2.12, 4.8, 38.83], [2.12, 2.81, 37.96], [1.12, 3.81, 36.28], [3.12, 3.81, 35.43], [2.12, 4.8, 33.75], [2.12, 2.8, 32.9], [1.15, 3.82, 31.26], [3.13, 3.81, 30.57], [3.12, 5.8, 41.29], [5.11, 5.8, 40.53], [4.11, 6.8, 38.83], [4.11, 4.8, 37.96], [3.12, 5.8, 36.28], [5.12, 5.8, 35.43], [4.12, 6.8, 33.75], [4.12, 4.8, 32.91], [3.12, 5.8, 31.23], [5.11, 5.79, 30.57], [-0.88, 1.81, 41.29], [1.12, 1.81, 40.53], [0.12, 2.81, 38.83], [0.12, 0.81, 37.96], [-0.88, 1.81, 36.28], [1.12, 1.81, 35.43], [0.12, 2.81, 33.75], [0.13, 0.81, 32.9], [-0.9, 1.78, 31.25], [1.09, 1.83, 30.34]], "largest_force_eV_per_A": 0.032}, "notes_on_the_results": {"known_limit": "Against measurements of liquid metals on crystals with a gap, this method's works of separation did worse than predicting no change. They are those of ideal, clean faces, and can be many times the measured ones, above all on diamond, SiC and nitrides. Our DFT code often warns that a k-mesh, which is shifted off Γ, lacks the crystal's symmetry. For 107 bulk crystals with that warning, the HSE06 gaps were within 0.1 eV of VASP's. Its effect on the slabs is untested. ", "warnings": ["Cu₂ZnGeTe₄'s bare levels, and so the dipole, are those of its partly filled plane, and may be far from a real surface's. So may the line-up, where the crystals hardly bond.", "The Fermi level has reached r²SCAN's own conduction band, whose carriers hold it back, so the barriers are less sure. The edges are read just behind the relaxed atoms.", "Alone, the slab of Cu₂ZnGeTe₄ has rearranged, moving an atom of Cu by 1.8 Å. Its bare levels are that slab's, and the work is measured against it."]}, "run_times": ["structure search with the learned potential PET-MAD and D3 (154 atoms): 240 s on 16 vCPUs (AMD EPYC).", "r²SCAN+rVV10 potentials and edges of a bulk crystal in our DFT code (8 atoms): 10 s on 16 vCPUs (AMD EPYC).", "HSE06 band edges of a bulk crystal in our DFT code (8 atoms): 16 s on 16 vCPUs (AMD EPYC).", "r²SCAN+rVV10 relaxation of a slab in our DFT code, 3 runs (64 to 154 atoms): 42 to 450 s each on 16 vCPUs (AMD EPYC).", "r²SCAN+rVV10 single point of a slab in our DFT code, 3 runs (64 to 154 atoms): 61 to 482 s each on 16 vCPUs (AMD EPYC)."]}